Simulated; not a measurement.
{"formula": "BaPtIn3", "space_group": "P4/nmm", "property": "Bader charges", "method": {"name": "r²SCAN, with Bader's analysis of the density", "program": "our DFT code", "known_error": "In our tests on over 100 crystals, our DFT code's and VASP's mean charges of an element differed by 0.01 e in the median, and by about 0.3 e at most, in perchlorates, where our DFT code's match a calculation with all the electrons."}, "notes": ["Sites are numbered by element in the order of the structure's list, and are given only where an element's atoms differ by 0.05 e or more.", "A Bader charge is not an oxidation state: in a salt it's usually smaller, and in an alloy it also counts how the atoms share the space.", "Our own script averages the atoms' charges, and gives any maximum of the density on a bond between two like atoms of a non-metal or metalloid to those atoms.", "Electrons between the atoms, as in an electride, count as an atom's unless the density has a maximum there.", "The values leave out spin–orbit coupling."], "structure": {"origin_choice": 2, "cell": {"a": 4.842, "c": 11.512}, "sites": [["Ba", "2c", 0.25, 0.25, 0.2384], ["Pt", "2c", 0.25, 0.25, 0.889], ["In", "2a", 0.75, 0.25, 0], ["In", "2b", 0.75, 0.25, 0.5], ["In", "2c", 0.25, 0.25, 0.6575]], "relaxed_in": "r²SCAN", "starting_structure": "a guess, made by putting other elements into another crystal's structure, and relaxing or resizing it with learned potentials"}, "values": {"mean_charges_e": {"Ba": 1.28, "Pt": -1.37, "In": 0.03}, "charges_of_unlike_sites_e": {"In1": 0.49, "In2": -0.25, "In3": -0.15}, "mean_basin_volumes_Å3": {"Ba": 27.7, "Pt": 29.7, "In": 25.8}}, "ground_state": {"method": "r²SCAN", "program": "our DFT code", "energy_above_hull_meV_per_atom": 0, "magnetic_order": "none"}, "run_times": {"this_property": ["Our DFT code, r²SCAN single point with Bader charges (10 atoms, 300 k-points): 24 s on 4 vCPUs (AMD EPYC)."]}}